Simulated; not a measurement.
{"material": "perovskite SrTiO₃ with 3 Ba for Sr in 8 formula units, with its cations in a quasi-random order, stress-free", "wanted": "its energy against competing phases", "series": ["perovskite SrTiO₃ with n times 1 Ba for Sr, with its cations in a quasi-random order, stress-free: the share changes", "perovskite SrTiO₃ with 3 M for Sr in 8 formula units, with its cations in a quasi-random order, stress-free: M changes"], "method": "Plane-wave PAW DFT in VASP 6.6.1 (a patched build, r10), at 0 K and without spin, in a neutral periodic cell, Sr₅Ba₃Ti₈O₂₄. It has a cutoff of 600 eV, mostly the GW potentials, a correction for Pulay stress, and 8 k-points, moved a quarter of a step off Γ. Its cations' order is the one in that cell whose pair correlations are nearest to a random alloy's. The learned potential PET-MAD searched for distortions from 34 shaken starts, and PBEsol relaxed its lowest 2 minima and went on from the lowest. As the cell repeats, its added Ba atoms form endless sheets of sites under 4 Å apart. Each functional relaxed the atoms and the lattice itself, and went on downhill wherever a vibration at Γ was unstable, alone or with a strain, whose stiffness was taken from the learned potential. So only distortions with this cell's period were tried. Each other phase has its own search and relaxations, in a cell and on a k-mesh of its own. HSE06's energies are for the r²SCAN+rVV10 structures, as PBEsol's on a fine k-mesh plus the hybrid's change from it on a coarse one.", "definitions": "A formula unit is that of the undoped host, SrTiO₃, with its share of any added or missing atoms. Energies have no zero-point or thermal part, and no surfaces. A cell's framework is the bonds of the cations on Ti's sites, up to 1.3 times each one's mean length. The cell counts as its phase while it keeps most of the ideal framework's bonds, gains few others, and keeps roughly its shape, so it may be tilted, distorted, or rebuilt around a dopant. Coordinations are Hoppe's effective ones. Other compounds of these elements, which weren't tried, may lie lower.", "known_errors": ["These energies have no check against measurements for such oxides.", "In four cases, finer k-meshes moved these energies by up to 1.5 meV per formula unit (6% of that difference), and HSE06's by up to 4 meV (1% of that one).", "A doped cell is one arrangement, and not an average over them. So the arrangement, and the cell's shape, can decide the sign of a change, and of a trend with the share.", "The learned potential slightly favours polar forms. Of the first 135 cells that were searched again from another seed, two ended lower, by 1 and 4 meV per formula unit. "], "a_formula_unit_could_split_into": {"perovskite SrTiO₃": 0.625, "perovskite BaTiO₃": 0.375}, "its energy over the compounds into which it could split, in meV per formula unit": {"r²SCAN+rVV10": 16.3, "PBEsol": 13.7, "LDA": 15.8, "HSE06": 17.2, "methods_agree_on_the_sign": "yes"}, "each_phase_in_r²SCAN+rVV10": {"perovskite": {"space_group": "Cm", "a_b_c_A": [3.937, 3.937, 3.936], "volume_per_formula_unit_A3": 61.02, "mean_bond_A_and_coordination": {"Ba": [2.815, 11.9], "Sr": [2.759, 11.8], "Ti": [1.953, 5.7]}, "framework's_bonds": {"ideal": 48, "lost": 0, "new": 0}, "largest_shift_from_an_ideal_site_A": 0.14, "HSE06_gap_eV": 3.57}, "perovskite SrTiO₃": {"space_group": "Cc", "a_b_c_A": [3.899, 3.899, 3.894], "volume_per_formula_unit_A3": 59.2, "mean_bond_A_and_coordination": {"Sr": [2.743, 11.7], "Ti": [1.949, 5.9]}, "framework's_bonds": {"ideal": 24, "lost": 0, "new": 0}, "largest_shift_from_an_ideal_site_A": 0.13, "HSE06_gap_eV": 3.49}, "perovskite BaTiO₃": {"space_group": "R3m", "a_b_c_A": [4.005, 4.005, 4.007], "volume_per_formula_unit_A3": 64.27, "mean_bond_A_and_coordination": {"Ba": [2.829, 11.9], "Ti": [1.952, 5.1]}, "framework's_bonds": {"ideal": 24, "lost": 0, "new": 0}, "largest_shift_from_an_ideal_site_A": 0.19, "HSE06_gap_eV": 3.87}}, "run_times": ["a search with the learned potential PET-MAD, 3 runs (20 to 40 atoms): 81 to 201 s each on 16 vCPUs (AMD EPYC).", "PBEsol permittivity and Born charges by perturbation theory in Quantum ESPRESSO (40 atoms): 2,257 s on 32 vCPUs (AMD EPYC).", "PBEsol forces on displaced atoms in Quantum ESPRESSO, 3 runs (40 atoms): 516 to 589 s each on 32 vCPUs (AMD EPYC)."]}